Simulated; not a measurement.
{"formula": "Al4Sb2O9", "space_group": "Pbam", "property": "orbital make-up of the electronic states", "method": {"name": "r²SCAN, with Löwdin's projections of the states", "program": "our DFT code", "known_error": "In our tests on 61 crystals, our DFT code and VASP agreed within 0.05 eV on a centre and 1 point on a share nine times in ten, but another choice of orbitals often changes a share by 10 to 60% of itself, and typically moves a centre by 0.1 eV, or by 0.3 for an early metal's d and 0.7 for a metal's p."}, "notes": ["Our DFT code projects the states on free atoms' orbitals, made orthogonal by Löwdin's method, and our own script averages over energy, so counts and shares are approximate.", "A shell's centre is the mean energy of the middle 80% of its filled states, over all its element's atoms, and its marks are the means around their 10% and 90% points. Its count includes its share of the bonds, so a formally empty shell has one too.", "What a shell has below the lowest energy that is counted, as in the 2s bands of N, O and F, is left out, so its count can be short.", "Energies are from the valence-band top, and states are counted down to −12 eV, or −17 for Sb 5s. A shell may have gaps between its marks, so its centre is a mean and needn't be a level. Weight in a distant band can pull a mark far out, and the centre too.", "The shares of the highest filled and the lowest empty state are means over any states that are degenerate with them. Those within 0.3 eV can differ, since a flatter band nearby can outweigh that state.", "The rest of the states lies in shells that aren't named, such as most elements' outer s, or in no orbital, as between the atoms.", "These states are calculated without spin–orbit coupling, which would split Sb 5p.", "The remaining notes are on the crystal's structure and ground state.", "The gap in r²SCAN is typically 20 to 30% too narrow, by our tests."], "values": {"filled_shells": {"Al 3p": {"electrons_per_atom": 0.7, "centre_eV": -4.24, "lower_mark_eV": -6.3, "upper_mark_eV": -2.1}, "Sb 5s": {"electrons_per_atom": 1.5, "centre_eV": -5.91, "lower_mark_eV": -9.1, "upper_mark_eV": -0.3}, "Sb 5p": {"electrons_per_atom": 1.5, "centre_eV": -3.67, "lower_mark_eV": -6.1, "upper_mark_eV": -0.5}, "O 2p": {"electrons_per_atom": 5.1, "centre_eV": -3.29, "lower_mark_eV": -6.3, "upper_mark_eV": -1.2}}, "shares_within_0.3_eV_of_the_valence_band_top_percent": {"O 2p": 59, "Sb 5s": 23, "Sb 5p": 15, "Al 3p": 1, "the rest": 2}, "shares_within_0.3_eV_of_the_conduction_band_bottom_percent": {"Sb 5p": 61, "O 2p": 13, "Al 3p": 7, "the rest": 19}, "shares_of_the_highest_filled_state_percent": {"O 2p": 59, "Sb 5s": 24, "Sb 5p": 14, "the rest": 2}, "shares_of_the_lowest_empty_state_percent": {"Sb 5p": 62, "O 2p": 11, "Al 3p": 7, "the rest": 20}}, "structure": {"cell": {"a": 7.791, "b": 7.944, "c": 5.679}, "sites": [["Al", "4e", 0, 0, 0.2389], ["Al", "4g", 0.151, 0.3401, 0], ["Sb", "4h", 0.1837, 0.6685, 0.5], ["O", "2c", 0, 0.5, 0], ["O", "4g", 0.1332, 0.9079, 0], ["O", "4h", 0.1392, 0.924, 0.5], ["O", "8i", 0.1359, 0.2031, 0.2516]], "relaxed_in": "r²SCAN", "starting_structure": "a guess, made by putting other elements into another crystal's structure, and relaxing or resizing it with learned potentials"}, "ground_state": {"method": "r²SCAN", "program": "our DFT code", "energy_above_hull_meV_per_atom": 0, "magnetic_order": "none"}, "run_times": {"this_property": ["Our DFT code, r²SCAN single point with density of states (30 atoms, 80 k-points, 490-point k-mesh for the density of states): 36 s on 16 vCPUs (AMD EPYC)."]}}